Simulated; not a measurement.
{"material": "Fddd Sc₂Te₃(001) on I4/mmm SnF₄(001)", "family": "junctions of semiconductors and insulators", "design": {"substrate": "SnF4", "film": "Sc2Te3", "fit": 1}, "method": "One abrupt interface between two stoichiometric slabs in vacuum, at 0 K, with the film strained to the substrate. Indices are on the axes of each space group's standard setting. Each crystal was relaxed beforehand in r²SCAN+rVV10 in VASP. The learned potential PET-MAD ranked its faces and endings, and with D3 chose the arrangement, and but for magnetic metals and some other magnets set the film's thinning and inner displacements and each slab's far face, which DFT holds as they are. r²SCAN+rVV10 in our DFT code (PAW, 480 eV, dipole correction) relaxed up to 6 Å on each side of the interface, and the same atoms of each slab alone, for up to three pairs of endings. The values are those of the pair with the highest work of separation less the cost of its two cuts, which is the potential's less what the bare slabs gain in DFT. Band edges are those of the unstrained bulk crystals in HSE06, plus any spin–orbit shift from r²SCAN in VASP, lined up by the atoms' potentials in each slab's middle, and followed to the interface along any field there.", "check_against_measurements": {"summary": "The valence offsets were compared with published measurements on 103 pairs, whatever face was measured, and the conduction offsets on 40, many of them derived from measured gaps. They were 0.91 and 0.93 eV off (root mean square). Half of the valence offsets were within 0.38 eV, but 19 missed by over 1 eV, and the worst by 3.9 eV. Sorted afterwards, those with a face that is said to be made neutral by a partly filled plane, or with a warning of a field, did no better than predicting no change, and those with a gap of over 6 eV were about 1.2 eV off. The work and the dipole are unchecked. About a fifth of the library was added after this comparison: most of its magnets, ordered alloys and semimetals, every crystal of over 24 atoms, and those with Pr, Nd or a noble gas.", "properties": {"valence offset": {"bar": "missed, with a mean error in a change of 0.92 eV, against a bar of 0.35 and 1.76 for predicting no change", "least_change_taken_as_resolved": "0.95 eV"}, "conduction offset": {"bar": "missed, with a mean error in a change of 0.70 eV, against a bar of 0.35 and 1.42 for predicting no change", "least_change_taken_as_resolved": "0.95 eV"}}}, "known_limit": "Our DFT code often warns that a k-mesh, which is shifted off Γ, lacks the crystal's symmetry. For 107 bulk crystals with that warning, the HSE06 gaps were within 0.1 eV of VASP's. Its effect on the slabs is untested.", "warnings": ["Nothing tests how far the two crystals would react in time, or whether this interface could be grown. Other faces, endings or oxygen contents can give very different values."], "caution": "Some of these results are doubtful; see the notes after them.", "substrate": {"formula": "SnF4", "space_group": "I4/mmm", "lattice_lengths_A": [4.065, 4.065, 7.606], "face": "(001)", "cells_in_the_ending": 1, "outer_planes_before_relaxing": "F, SnF₂ at 1.9 Å", "on_the_relaxed_bare_face": "each element's outermost atom lies at a depth of 0.0 Å for F and 1.9 Å for Sn", "hse06_gap_eV": 5.54, "r2scan_rvv10_gap_without_spin_orbit_coupling_eV": 4.07, "spin_orbit_coupling_included": true, "bare_ionisation_energy_eV": 12.5, "bare_electron_affinity_eV": 6.96}, "film": {"formula": "Sc2Te3", "space_group": "Fddd", "lattice_lengths_A": [8.261, 11.688, 24.725], "face": "(001)", "cells_in_the_ending": 1, "outer_planes_before_relaxing": "ScTe₂, Sc₂Te₂ at 2.1 Å", "on_the_relaxed_bare_face": "each element's outermost atom lies at a depth of 0.0 Å for Te and 0.5 Å for Sc", "note": "The lattice lengths are the unstrained crystal's, and the bare levels the strained film's.", "hse06_gap_eV": 0.33, "r2scan_rvv10_gap_without_spin_orbit_coupling_eV": 0.25, "spin_orbit_coupling_included": true, "bare_ionisation_energy_eV": 4.75, "bare_electron_affinity_eV": 4.42}, "fit": "2 cells of Sc₂Te₃(001) on 6 of SnF₄(001), with [100] along [100], in 99.1 Å² and 230 atoms; the film is strained by +4.3% and −1.6% in the plane and +0.0% along its normal", "values": {"valence_offset_eV": 5.61, "conduction_offset_eV": 0.39, "work_of_separation_J_per_m2": 0.6, "shortest_distance_across_A": 1.85, "interface_dipole_eV": -2.15, "alignment": "a broken gap (type III), with the lower conduction edge in SnF₄ and the higher valence edge in Sc₂Te₃"}, "standard_errors": {"valence_offset_eV": 0.2, "conduction_offset_eV": 0.2, "interface_dipole_eV": 0.2}, "definitions": {"valence_offset_eV": "The film's valence edge less the substrate's.", "conduction_offset_eV": "The film's conduction edge less the substrate's.", "work_of_separation_J_per_m2": "The energy to part the interface into two relaxed slabs, with the film still strained.", "shortest_distance_across_A": "The shortest distance between an atom of the substrate and one of the film.", "interface_dipole_eV": "How far joining raises the film's levels against the substrate's, from where a common vacuum level puts them.", "standard_errors": "Rough allowances for tied endings, a field in a slab, charge in r²SCAN's bands or a semimetal's gap on the k-mesh. They aren't statistical, and leave out the method's own error."}, "search": ["the learned potential PET-MAD, with D3's dispersion, relaxed 32 placings, and has a work of separation of 0.61 J/m² for this one", "SnF₄ ends, before relaxing and in one cell of its face, in F, SnF₂ at 1.9 Å", "Sc₂Te₃ ends, before relaxing and in one cell of its face, in ScTe₂, Sc₂Te₂ at 2.1 Å"], "other_endings": [], "bonding": "shortest distance across 1.85 Å (Sc–F, the film's atom first); contacts within 1.17 times their covalent radii and 0.7 Å of both atoms' shortest: Sc–F 4.0 per nm² at 1.85–2.20 Å", "structure": {"cell_A": [[8.129, 0.0, 0.0], [0.0, 12.194, 0.0], [0.0, 0.0, 57.6]], "symbols": "F Sn F F F F Sn F F F F Sn F F F F Sn F F F F Sn F F F F Sn F F F F Sn F F F F Sn F F F F Sn F F F F Sn F F F F Sn F F F F Sn F F F F Sn F F F F Sn F F F F Sn F F F F Sn F F F F Sn F F F F Sn F F F F Sn F F F F Sn F F F F Sn F F F F Sn F F F F Sn F F F F Sn F F F F Sn F F F F Sn F F F F Sn F F F F Sn F F F F Sn F F F F Sn F F F Te Te Sc Sc Te Te Sc Sc Te Te Te Te Sc Sc Te Te Sc Sc Te Te Te Te Sc Sc Te Te Sc Sc Te Te Te Te Sc Sc Te Te Sc Sc Te Te Te Te Sc Sc Te Te Sc Sc Te Te Te Te Sc Sc Te Te Sc Sc Te Te Te Te Sc Sc Te Te Sc Sc Te Te Te Te Sc Sc Te Te Sc Sc Te Te", "substrate_atoms": 150, "positions_from_the_learned_potential_A": [[8.12, 0.0, 7.0], [8.13, 12.19, 8.88], [8.13, 2.03, 8.87], [2.03, 12.19, 8.87], [4.06, 4.07, 10.77], [2.03, 2.03, 10.91], [2.03, 2.03, 12.8], [2.03, 0.0, 12.8], [0.0, 2.03, 12.8], [2.03, 2.03, 14.7], [0.0, 0.0, 14.7], [0.0, 0.0, 16.6], [0.0, 2.03, 16.6], [2.03, 0.0, 16.6], [4.06, 4.06, 18.5], [2.03, 2.03, 18.5], [2.03, 2.03, 20.4], [2.03, 0.0, 20.4], [0.0, 2.03, 20.4], [2.03, 2.06, 22.32], [0.16, 12.13, 22.54], [0.01, 0.02, 24.42], [0.08, 2.07, 24.38], [2.04, 0.03, 24.87], [4.17, 4.3, 25.93], [8.12, 4.07, 7.0], [8.13, 4.06, 8.88], [8.13, 6.09, 8.87], [2.03, 4.06, 8.87], [4.06, 8.13, 10.77], [2.03, 6.1, 10.91], [2.03, 6.1, 12.8], [2.03, 4.06, 12.8], [0.0, 6.1, 12.8], [2.03, 6.1, 14.7], [0.0, 4.06, 14.7], [0.0, 4.06, 16.6], [0.0, 6.1, 16.6], [2.03, 4.06, 16.6], [4.06, 8.13, 18.5], [2.03, 6.1, 18.5], [2.03, 6.1, 20.4], [2.03, 4.06, 20.4], [0.0, 6.1, 20.4], [2.03, 6.12, 22.31], [0.03, 4.01, 22.17], [0.01, 4.09, 24.05], [8.11, 6.12, 24.08], [2.04, 4.1, 24.26], [3.53, 7.49, 26.27], [8.12, 8.13, 7.0], [8.13, 8.13, 8.88], [8.13, 10.16, 8.87], [2.03, 8.13, 8.87], [4.06, 0.0, 10.77], [2.03, 10.16, 10.91], [2.03, 10.16, 12.8], [2.03, 8.13, 12.8], [0.0, 10.16, 12.8], [2.03, 10.16, 14.7], [0.0, 8.13, 14.7], [0.0, 8.13, 16.6], [0.0, 10.16, 16.6], [2.03, 8.13, 16.6], [4.06, 12.19, 18.5], [2.03, 10.16, 18.5], [2.03, 10.16, 20.4], [2.03, 8.13, 20.4], [0.0, 10.16, 20.4], [2.03, 10.14, 22.31], [7.98, 8.31, 22.49], [0.01, 8.12, 24.38], [8.13, 10.17, 24.81], [2.04, 8.28, 24.26], [4.59, 0.4, 26.36], [4.05, 0.0, 7.0], [4.06, 12.19, 8.88], [4.06, 2.03, 8.87], [6.09, 12.19, 8.87], [8.13, 4.07, 10.77], [6.1, 2.03, 10.91], [6.1, 2.03, 12.8], [6.1, 0.0, 12.8], [4.06, 2.03, 12.8], [6.1, 2.03, 14.7], [4.06, 0.0, 14.7], [4.06, 0.0, 16.6], [4.06, 2.03, 16.6], [6.1, 0.0, 16.6], [8.13, 4.06, 18.5], [6.1, 2.03, 18.5], [6.1, 2.03, 20.4], [6.1, 0.0, 20.4], [4.06, 2.03, 20.4], [6.1, 2.0, 22.31], [3.9, 12.13, 22.54], [4.07, 0.02, 24.43], [4.01, 2.07, 24.38], [6.11, 12.16, 24.28], [8.04, 4.3, 25.93], [4.05, 4.07, 7.0], [4.06, 4.06, 8.88], [4.06, 6.09, 8.87], [6.09, 4.06, 8.87], [8.13, 8.13, 10.77], [6.1, 6.1, 10.91], [6.1, 6.1, 12.8], [6.1, 4.06, 12.8], [4.06, 6.1, 12.8], [6.1, 6.1, 14.7], [4.06, 4.06, 14.7], [4.06, 4.06, 16.6], [4.06, 6.1, 16.6], [6.1, 4.06, 16.6], [8.13, 8.13, 18.5], [6.1, 6.1, 18.5], [6.1, 6.1, 20.4], [6.1, 4.06, 20.4], [4.06, 6.1, 20.4], [6.1, 6.07, 22.31], [4.04, 4.01, 22.17], [4.07, 4.09, 24.05], [4.09, 6.12, 24.07], [6.11, 3.97, 24.11], [0.55, 7.5, 26.27], [4.05, 8.13, 7.0], [4.06, 8.13, 8.88], [4.06, 10.16, 8.87], [6.09, 8.13, 8.87], [8.13, 0.0, 10.77], [6.1, 10.16, 10.91], [6.1, 10.16, 12.8], [6.1, 8.13, 12.8], [4.06, 10.16, 12.8], [6.1, 10.16, 14.7], [4.06, 8.13, 14.7], [4.06, 8.13, 16.6], [4.06, 10.16, 16.6], [6.1, 8.13, 16.6], [8.13, 12.19, 18.5], [6.1, 10.16, 18.5], [6.1, 10.16, 20.4], [6.1, 8.13, 20.4], [4.06, 10.16, 20.4], [6.09, 10.25, 22.31], [4.22, 8.31, 22.49], [4.07, 8.13, 24.38], [4.09, 10.17, 24.82], [6.11, 8.07, 24.81], [7.63, 0.4, 26.36], [4.08, 0.53, 50.6], [4.07, 7.17, 50.59], [4.07, 9.95, 50.04], [2.04, 6.9, 48.55], [1.89, 9.93, 48.34], [6.25, 9.96, 48.34], [6.1, 6.9, 48.54], [4.07, 9.95, 46.39], [4.07, 7.0, 46.43], [4.07, 0.7, 46.43], [6.11, 9.87, 44.36], [2.03, 10.02, 44.36], [6.11, 6.9, 44.3], [4.07, 9.94, 42.3], [4.12, 0.81, 42.29], [4.03, 6.89, 42.3], [0.01, 9.95, 42.29], [6.11, 6.9, 40.29], [2.04, 10.03, 40.23], [6.1, 9.87, 40.24], [4.06, 6.82, 38.18], [4.08, 0.88, 38.18], [4.08, 3.85, 38.11], [2.04, 0.8, 36.12], [6.06, 9.94, 36.11], [2.09, 9.95, 36.11], [6.1, 0.8, 36.1], [0.01, 9.95, 34.11], [4.06, 0.88, 34.05], [4.08, 6.83, 34.05], [2.06, 9.84, 32.09], [6.09, 10.04, 32.09], [6.11, 0.77, 31.89], [0.01, 9.94, 29.98], [4.11, 6.93, 29.89], [4.01, 0.77, 29.94], [4.07, 9.95, 29.98], [6.11, 0.56, 27.87], [6.1, 9.9, 28.0], [2.04, 10.03, 28.0], [0.01, 6.63, 50.6], [0.0, 1.08, 50.59], [0.01, 3.86, 50.04], [6.11, 0.81, 48.55], [5.96, 3.84, 48.34], [2.19, 3.86, 48.34], [2.04, 0.8, 48.54], [0.01, 3.85, 46.39], [0.01, 0.9, 46.43], [0.01, 6.8, 46.43], [2.04, 3.77, 44.36], [6.1, 3.92, 44.36], [2.04, 0.8, 44.3], [0.01, 3.85, 42.3], [0.06, 6.9, 42.29], [8.09, 0.8, 42.3], [4.07, 3.85, 42.29], [2.04, 0.8, 40.29], [6.11, 3.93, 40.23], [2.03, 3.77, 40.24], [8.13, 0.72, 38.18], [0.01, 6.98, 38.18], [0.01, 9.95, 38.11], [6.1, 6.9, 36.12], [1.99, 3.84, 36.11], [6.16, 3.86, 36.11], [2.04, 6.9, 36.1], [4.07, 3.85, 34.11], [8.13, 6.98, 34.05], [0.01, 0.73, 34.05], [6.13, 3.74, 32.1], [2.02, 3.97, 32.1], [2.04, 6.93, 31.87], [4.07, 3.85, 30.02], [0.08, 0.78, 29.94], [8.1, 6.92, 29.88], [0.02, 3.86, 30.01], [2.04, 7.16, 27.77], [2.04, 4.21, 28.07], [6.11, 3.43, 28.09]], "relaxed_positions_A": [[8.12, 0.0, 7.0], [8.13, 12.19, 8.88], [8.13, 2.03, 8.87], [2.03, 12.19, 8.87], [4.06, 4.07, 10.77], [2.03, 2.03, 10.91], [2.03, 2.03, 12.8], [2.03, 0.0, 12.8], [0.0, 2.03, 12.8], [2.03, 2.03, 14.7], [0.0, 0.0, 14.7], [0.0, 0.0, 16.6], [0.0, 2.03, 16.6], [2.03, 0.0, 16.6], [4.06, 4.06, 18.5], [2.03, 2.03, 18.5], [2.03, 2.03, 20.4], [2.03, 0.0, 20.4], [0.0, 2.03, 20.4], [2.05, 2.02, 22.3], [0.15, 12.17, 22.69], [0.0, 0.23, 24.56], [-0.06, 2.19, 24.27], [2.08, 0.44, 24.9], [4.09, 4.27, 25.96], [8.12, 4.07, 7.0], [8.13, 4.06, 8.88], [8.13, 6.09, 8.87], [2.03, 4.06, 8.87], [4.06, 8.13, 10.77], [2.03, 6.1, 10.91], [2.03, 6.1, 12.8], [2.03, 4.06, 12.8], [0.0, 6.1, 12.8], [2.03, 6.1, 14.7], [0.0, 4.06, 14.7], [0.0, 4.06, 16.6], [0.0, 6.1, 16.6], [2.03, 4.06, 16.6], [4.06, 8.13, 18.5], [2.03, 6.1, 18.5], [2.03, 6.1, 20.4], [2.03, 4.06, 20.4], [0.0, 6.1, 20.4], [2.08, 6.06, 22.29], [-0.01, 4.03, 22.2], [-0.01, 4.25, 24.07], [8.16, 6.2, 24.07], [2.03, 4.02, 24.2], [3.24, 7.41, 26.36], [8.12, 8.13, 7.0], [8.13, 8.13, 8.88], [8.13, 10.16, 8.87], [2.03, 8.13, 8.87], [4.06, 0.0, 10.77], [2.03, 10.16, 10.91], [2.03, 10.16, 12.8], [2.03, 8.13, 12.8], [0.0, 10.16, 12.8], [2.03, 10.16, 14.7], [0.0, 8.13, 14.7], [0.0, 8.13, 16.6], [0.0, 10.16, 16.6], [2.03, 8.13, 16.6], [4.06, 12.19, 18.5], [2.03, 10.16, 18.5], [2.03, 10.16, 20.4], [2.03, 8.13, 20.4], [0.0, 10.16, 20.4], [2.01, 10.18, 22.29], [8.18, 8.1, 22.04], [-0.36, 8.39, 23.95], [8.42, 10.63, 25.15], [1.85, 8.36, 24.34], [4.53, 0.48, 26.42], [4.05, 0.0, 7.0], [4.06, 12.19, 8.88], [4.06, 2.03, 8.87], [6.09, 12.19, 8.87], [8.13, 4.07, 10.77], [6.1, 2.03, 10.91], [6.1, 2.03, 12.8], [6.1, 0.0, 12.8], [4.06, 2.03, 12.8], [6.1, 2.03, 14.7], [4.06, 0.0, 14.7], [4.06, 0.0, 16.6], [4.06, 2.03, 16.6], [6.1, 0.0, 16.6], [8.13, 4.06, 18.5], [6.1, 2.03, 18.5], [6.1, 2.03, 20.4], [6.1, 0.0, 20.4], [4.06, 2.03, 20.4], [6.08, 1.98, 22.29], [3.91, 12.09, 22.66], [4.06, 0.09, 24.53], [4.16, 2.1, 24.33], [6.08, 12.14, 24.37], [8.08, 4.22, 25.96], [4.05, 4.07, 7.0], [4.06, 4.06, 8.88], [4.06, 6.09, 8.87], [6.09, 4.06, 8.87], [8.13, 8.13, 10.77], [6.1, 6.1, 10.91], [6.1, 6.1, 12.8], [6.1, 4.06, 12.8], [4.06, 6.1, 12.8], [6.1, 6.1, 14.7], [4.06, 4.06, 14.7], [4.06, 4.06, 16.6], [4.06, 6.1, 16.6], [6.1, 4.06, 16.6], [8.13, 8.13, 18.5], [6.1, 6.1, 18.5], [6.1, 6.1, 20.4], [6.1, 4.06, 20.4], [4.06, 6.1, 20.4], [6.05, 6.12, 22.3], [4.06, 4.02, 22.2], [4.05, 4.15, 24.08], [3.92, 6.16, 24.1], [6.08, 4.14, 24.13], [0.43, 7.17, 26.6], [4.05, 8.13, 7.0], [4.06, 8.13, 8.88], [4.06, 10.16, 8.87], [6.09, 8.13, 8.87], [8.13, 0.0, 10.77], [6.1, 10.16, 10.91], [6.1, 10.16, 12.8], [6.1, 8.13, 12.8], [4.06, 10.16, 12.8], [6.1, 10.16, 14.7], [4.06, 8.13, 14.7], [4.06, 8.13, 16.6], [4.06, 10.16, 16.6], [6.1, 8.13, 16.6], [8.13, 12.19, 18.5], [6.1, 10.16, 18.5], [6.1, 10.16, 20.4], [6.1, 8.13, 20.4], [4.06, 10.16, 20.4], [6.17, 10.2, 22.3], [4.18, 8.44, 22.72], [3.76, 8.17, 24.55], [3.83, 10.31, 24.91], [5.54, 8.12, 25.26], [7.54, 0.74, 26.41], [4.06, 0.56, 50.74], [4.05, 7.2, 50.73], [4.06, 9.98, 50.18], [2.03, 6.93, 48.69], [1.88, 9.96, 48.49], [6.24, 9.99, 48.48], [6.09, 6.93, 48.69], [4.06, 9.97, 46.53], [4.06, 7.03, 46.57], [4.06, 0.73, 46.57], [6.09, 9.9, 44.5], [2.02, 10.05, 44.5], [6.09, 6.92, 44.44], [4.05, 9.97, 42.44], [4.11, 0.83, 42.44], [4.01, 6.92, 42.44], [-0.01, 9.97, 42.43], [6.09, 6.92, 40.44], [2.03, 10.05, 40.37], [6.08, 9.89, 40.38], [4.04, 6.85, 38.32], [4.06, 0.91, 38.32], [4.06, 3.88, 38.26], [2.02, 0.83, 36.27], [6.04, 9.96, 36.25], [2.07, 9.98, 36.25], [6.08, 0.82, 36.25], [-0.01, 9.97, 34.25], [4.05, 0.9, 34.19], [4.06, 6.85, 34.19], [2.04, 9.89, 32.18], [6.07, 10.06, 32.18], [6.09, 0.8, 32.07], [-0.02, 9.97, 30.08], [4.05, 6.93, 30.03], [4.02, 0.8, 30.06], [4.05, 9.95, 30.04], [6.08, 0.72, 27.97], [6.1, 10.02, 28.05], [2.0, 10.02, 28.08], [-0.0, 6.66, 50.74], [-0.01, 1.1, 50.73], [-0.01, 3.88, 50.18], [6.09, 0.83, 48.69], [5.94, 3.86, 48.49], [2.17, 3.89, 48.48], [2.02, 0.83, 48.69], [-0.01, 3.88, 46.53], [-0.01, 0.93, 46.57], [-0.01, 6.82, 46.57], [2.03, 3.8, 44.5], [6.08, 3.95, 44.5], [2.02, 0.82, 44.44], [-0.01, 3.87, 42.44], [0.04, 6.93, 42.44], [8.07, 0.82, 42.44], [4.06, 3.88, 42.43], [2.03, 0.83, 40.44], [6.09, 3.96, 40.37], [2.02, 3.8, 40.38], [8.11, 0.75, 38.32], [-0.0, 7.0, 38.32], [-0.01, 9.97, 38.26], [6.09, 6.92, 36.27], [1.98, 3.87, 36.25], [6.14, 3.88, 36.25], [2.02, 6.92, 36.25], [4.06, 3.87, 34.25], [8.11, 7.0, 34.19], [-0.0, 0.75, 34.19], [6.11, 3.76, 32.22], [2.0, 3.98, 32.22], [2.03, 6.95, 32.07], [4.05, 3.88, 30.14], [0.01, 0.83, 30.05], [8.06, 6.93, 30.13], [-0.02, 3.89, 30.11], [1.82, 7.09, 27.82], [2.01, 4.12, 28.18], [6.08, 3.62, 28.17]], "largest_force_eV_per_A": 0.047}, "notes_on_the_results": {"warnings": ["r²SCAN all but closes Sc₂Te₃'s gap, so its edges are less sure.", "In r²SCAN's narrower gaps the two crystals' bands overlap, so charge that passes between them may make the offsets too small.", "The crystals have begun to react or mix, and the values include that. These atoms have lost at least half of their shortest bonds to their own crystal, and are bonded to the other: 1 F of SnF₄ (from Sn to Sc)."]}, "run_times": ["structure search with the learned potential PET-MAD and D3 (230 atoms): 1,074 s on 16 vCPUs (AMD EPYC).", "r²SCAN+rVV10 potentials and edges of a bulk crystal in our DFT code, 2 runs (5 to 20 atoms): 5 to 26 s each on 16 vCPUs (AMD EPYC, Intel Xeon).", "HSE06 band edges of a bulk crystal in our DFT code (5 atoms): 6 s on 16 vCPUs (AMD EPYC).", "HSE06 band edges of a bulk crystal in our DFT code (20 atoms): 36 s on 60 vCPUs (AMD EPYC).", "r²SCAN+rVV10 relaxation of a slab in our DFT code, 4 runs (80 to 230 atoms): 101 to 2,919 s each on 16 vCPUs (AMD EPYC, Intel Xeon).", "r²SCAN+rVV10 single point of a slab in our DFT code, 3 runs (80 to 230 atoms): 85 to 690 s each on 16 vCPUs (AMD EPYC, Intel Xeon)."]}